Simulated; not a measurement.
{"material": "amorphous As₃₄Ge₂₃Se₂₃.₆S₁₉.₄", "family": "chalcogenide glasses", "design": {"Ge": 23, "As": 34, "Sb": 0, "Si": 0, "Ga": 0, "chalcogens": {"Se": 55, "S": 45}}, "nominal_atomic_percent": {"As": 34, "Ge": 23, "Se": 23.65, "S": 19.35}, "method": "One small cell of this glass, which a learned potential quenched from the melt. r²SCAN-D3 in the DFT code relaxed the atoms without spin, in a cell whose volume the potential had set, and HSE06 was run on the result. A gap lies between a cell's highest filled and lowest empty levels at Γ. The gap without tail states leaves about four orbitals per hundred atoms out of each band. The formation energy is from the elements' crystals, with no correction. The quench is many orders of magnitude faster than any real melt's, and the glass has no hydrogen or pores, so a deposited film may be denser or lighter. This composition may crystallise or unmix when it is really melted. In tests r²SCAN-D3 lowered the potential's resting cells by 20 to 75 meV/atom, so the potential's structures are approximate.", "check_against_measurements": "None of these values has been checked against measurements.", "atoms_in_the_cell": {"As": 28, "Ge": 19, "S": 16, "Se": 20}, "shows_crystalline_order": false, "formation_energy_ev_per_atom": -0.075, "r2scan_gap_ev": 0.4, "r2scan_gap_without_tail_states_ev": 1.374, "hse06_gap_ev": 0.661, "hse06_gap_without_tail_states_ev": 1.798, "relaxation": {"converged": true, "steps": 12, "energy_change_ev": -1.628, "largest_force_left_ev_per_angstrom": 0.048}, "structure_from_the_learned_potential": {"cubic_cell_side_angstrom": 13.256, "positions_angstrom": {"As": [[6.418, 4.109, 6.961], [6.034, 0.241, 8.566], [11.106, 10.259, 0.599], [9.769, 11.766, 2.002], [12.849, 2.463, 0.353], [10.201, 4.017, 5.288], [0.516, 12.153, 2.575], [3.833, 11.694, 11.115], [12.319, 2.1, 7.849], [0.854, 1.357, 9.691], [12.395, 4.913, 0.249], [0.266, 4.096, 7.069], [11.734, 5.633, 6.322], [11.992, 2.633, 4.192], [0.78, 4.718, 9.434], [7.226, 5.663, 3.945], [4.828, 2.257, 7.607], [0.635, 8.614, 4.674], [5.108, 4.839, 4.911], [12.215, 1.634, 11.343], [2.155, 6.814, 9.115], [4.019, 11.616, 3.656], [12.751, 9.926, 2.765], [12.504, 0.741, 5.794], [2.704, 11.362, 1.568], [9.506, 11.298, 6.046], [8.662, 9.168, 7.095], [8.875, 9.529, 1.45]], "Ge": [[10.596, 10.488, 3.944], [0.012, 7.968, 9.605], [3.726, 0.22, 0.866], [7.341, 9.213, 10.652], [1.92, 3.204, 0.501], [1.856, 12.09, 4.625], [10.204, 9.413, 8.967], [8.988, 4.655, 11.859], [9.996, 2.707, 7.311], [7.581, 1.067, 5.02], [10.182, 6.031, 8.328], [9.512, 3.238, 1.83], [6.301, 6.968, 2.101], [12.398, 11.442, 10.595], [6.128, 6.264, 12.417], [2.517, 6.199, 12.644], [6.041, 12.475, 11.889], [4.477, 6.647, 6.422], [4.314, 9.206, 3.887]], "S": [[9.357, 8.192, 10.698], [5.619, 5.837, 8.187], [10.443, 1.507, 2.986], [5.916, 9.147, 2.311], [5.218, 8.685, 5.859], [7.6, 10.884, 12.134], [1.229, 5.29, 1.321], [8.648, 0.983, 7.199], [5.508, 7.974, 11.101], [4.599, 6.008, 0.86], [7.862, 6.898, 0.445], [2.26, 6.723, 6.85], [5.942, 13.196, 0.766], [12.172, 8.93, 7.932], [6.655, 0.967, 10.616], [6.681, 4.378, 11.459]], "Se": [[2.935, 0.539, 11.911], [1.373, 10.379, 6.159], [0.672, 12.308, 9.016], [3.922, 12.388, 8.812], [3.03, 3.908, 11.839], [9.331, 2.422, 12.879], [7.51, 11.814, 4.877], [0.001, 9.385, 11.489], [6.876, 10.044, 8.459], [12.382, 12.804, 12.526], [12.012, 5.94, 10.163], [1.655, 0.927, 5.708], [9.505, 8.4, 3.494], [10.254, 11.676, 9.641], [7.274, 3.658, 2.573], [3.216, 2.14, 2.171], [2.472, 7.884, 3.24], [10.898, 5.182, 2.103], [9.184, 3.956, 9.155], [5.066, 1.18, 5.519]]}}, "structure_relaxed_by_dft": {"cubic_cell_side_angstrom": 13.256, "positions_angstrom": {"As": [[6.426, 4.051, 6.792], [6.204, 0.331, 8.451], [10.969, 10.469, 0.572], [9.562, 11.691, 2.072], [12.83, 2.613, 0.217], [10.28, 4.08, 5.332], [0.482, 12.09, 2.654], [3.628, 11.912, 10.932], [12.427, 2.219, 7.716], [0.764, 1.335, 9.542], [12.438, 5.098, 0.326], [0.389, 4.198, 6.893], [11.796, 5.719, 6.278], [12.035, 2.711, 4.169], [0.969, 4.629, 9.213], [7.169, 5.542, 3.93], [4.847, 2.317, 7.632], [0.564, 8.694, 4.796], [4.992, 4.751, 4.828], [12.138, 1.685, 11.236], [2.334, 6.725, 9.056], [4.066, 11.738, 3.587], [12.825, 9.819, 2.792], [12.56, 0.778, 5.733], [2.638, 11.444, 1.546], [9.723, 11.122, 6.225], [8.635, 9.038, 7.081], [9.028, 9.402, 1.405]], "Ge": [[10.606, 10.378, 3.953], [0.155, 7.967, 9.618], [3.561, 0.314, 0.688], [7.204, 9.125, 10.687], [1.868, 3.429, 0.361], [1.884, 12.067, 4.647], [10.041, 9.277, 9.048], [8.8, 4.471, 11.866], [10.0, 2.769, 7.371], [7.814, 0.96, 5.126], [10.452, 6.199, 8.377], [9.508, 3.144, 1.831], [6.276, 6.945, 2.085], [12.333, 11.408, 10.681], [6.037, 6.103, 12.339], [2.497, 6.753, 0.272], [5.906, 12.366, 11.809], [4.654, 6.693, 6.296], [4.316, 9.295, 3.863]], "S": [[9.16, 8.021, 10.763], [5.876, 5.942, 8.008], [10.536, 1.487, 3.001], [5.701, 9.081, 2.102], [5.437, 8.711, 5.716], [7.271, 10.648, 12.31], [1.117, 5.199, 1.702], [8.899, 0.901, 7.277], [5.371, 7.79, 11.042], [4.639, 5.756, 0.92], [7.744, 6.743, 0.369], [2.423, 6.857, 6.834], [5.769, 13.163, 0.657], [12.107, 8.923, 8.1], [6.849, 0.724, 10.594], [6.506, 4.184, 11.414]], "Se": [[2.975, 0.893, 11.71], [1.456, 10.347, 6.217], [0.527, 12.283, 8.994], [4.057, 12.355, 8.685], [2.672, 4.814, 11.869], [9.206, 2.231, 12.949], [7.689, 11.719, 5.128], [0.031, 9.349, 11.557], [6.917, 10.1, 8.54], [12.352, 12.909, 12.512], [12.244, 5.815, 10.123], [1.711, 0.972, 5.669], [9.657, 8.215, 3.603], [10.106, 11.47, 9.961], [7.238, 3.581, 2.526], [3.237, 2.318, 1.932], [2.523, 7.783, 3.535], [10.71, 5.215, 1.989], [9.109, 4.183, 9.05], [5.172, 1.097, 5.611]]}}, "run_times": ["a learned potential's quench at 0.5 K/ps in LAMMPS, 4 melts to a run, 4 runs (400 to 401 atoms): 4,633 to 7,018 s each on 4 vCPUs (AMD EPYC, Intel Xeon).", "a learned potential's quench of 6 small cells in LAMMPS (82 atoms): 343 s on 4 vCPUs (AMD EPYC).", "r²SCAN-D3 relaxation, 6 runs (82 to 83 atoms): 80 to 618 s each on 16 vCPUs (AMD EPYC, Intel Xeon).", "r²SCAN-D3 single point, 6 runs (82 to 83 atoms): 14 to 28 s each on 16 vCPUs (AMD EPYC, Intel Xeon).", "HSE06 single point, 6 runs (82 to 83 atoms): 29 to 64 s each on 16 vCPUs (AMD EPYC, Intel Xeon)."]}